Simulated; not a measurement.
{"material": "P2₁/c Pb₂O₃(100) on P-4m2 CdZnTe₂(100) [zincblende (110)]", "family": "junctions of semiconductors and insulators", "design": {"substrate": "CdZnTe2", "film": "Pb2O3", "fit": 1}, "method": "One abrupt interface between two stoichiometric slabs in vacuum, at 0 K, with the film strained to the substrate. Indices are on the axes of each space group's standard setting. Each crystal was relaxed beforehand in r²SCAN+rVV10 in VASP. The learned potential PET-MAD ranked its faces and endings, and with D3 chose the arrangement, and but for magnetic metals and some other magnets set the film's thinning and inner displacements and each slab's far face, which DFT holds as they are. r²SCAN+rVV10 in our DFT code (PAW, 480 eV, dipole correction) relaxed up to 6 Å on each side of the interface, and the same atoms of each slab alone, for up to three pairs of endings. The values are those of the pair with the highest work of separation less the cost of its two cuts, which is the potential's less what the bare slabs gain in DFT. Band edges are those of the unstrained bulk crystals in HSE06, plus any spin–orbit shift from r²SCAN in VASP, lined up by the atoms' potentials in each slab's middle, and followed to the interface along any field there.", "check_against_measurements": {"summary": "The valence offsets were compared with published measurements on 103 pairs, whatever face was measured, and the conduction offsets on 40, many of them derived from measured gaps. They were 0.91 and 0.93 eV off (root mean square). Half of the valence offsets were within 0.38 eV, but 19 missed by over 1 eV, and the worst by 3.9 eV. Sorted afterwards, those with a face that is said to be made neutral by a partly filled plane, or with a warning of a field, did no better than predicting no change, and those with a gap of over 6 eV were about 1.2 eV off. The work and the dipole are unchecked. About a fifth of the library was added after this comparison: most of its magnets, ordered alloys and semimetals, every crystal of over 24 atoms, and those with Pr, Nd or a noble gas.", "properties": {"valence offset": {"bar": "missed, with a mean error in a change of 0.92 eV, against a bar of 0.35 and 1.76 for predicting no change", "least_change_taken_as_resolved": "0.95 eV"}, "conduction offset": {"bar": "missed, with a mean error in a change of 0.70 eV, against a bar of 0.35 and 1.42 for predicting no change", "least_change_taken_as_resolved": "0.95 eV"}}}, "warnings": ["Under this face, CdZnTe₂'s ordered cell has planes with unlike shares of Cd and Zn, where a random alloy's are alike. So its bare levels and the values belong to this ordering and ending, and needn't be the alloy's.", "CdZnTe₂ is a small ordered cell, which stands for a crystal whose mixed atoms are usually disordered. Its gap and band edges may differ from a random one's by a few tenths of an eV.", "Nothing tests how far the two crystals would react in time, or whether this interface could be grown. Other faces, endings or oxygen contents can give very different values."], "caution": "Some of these results are doubtful; see the notes after them.", "substrate": {"formula": "CdZnTe2", "space_group": "P-4m2", "lattice_lengths_A": [4.431, 4.431, 6.381], "face": "(100)", "cells_in_the_ending": 1, "outer_planes_before_relaxing": "CdTe, ZnTe at 2.2 Å", "on_the_relaxed_bare_face": "each element's outermost atom lies at a depth of 0.0 Å for Te, 0.7 Å for Cd and 2.3 Å for Zn", "hse06_gap_eV": 1.53, "r2scan_rvv10_gap_without_spin_orbit_coupling_eV": 1.36, "spin_orbit_coupling_included": true, "bare_ionisation_energy_eV": 5.32, "bare_electron_affinity_eV": 3.79}, "film": {"formula": "Pb2O3", "space_group": "P2_1/c", "lattice_lengths_A": [7.562, 5.659, 7.824], "face": "(100)", "cells_in_the_ending": 1, "outer_planes_before_relaxing": "Pb₂O₂, O₂ at 1.4 Å, Pb₂O₂ at 2.2 Å", "on_the_relaxed_bare_face": "each element's outermost atom lies at a depth of 0.0 Å for Pb and 0.1 Å for O", "note": "The lattice lengths are the unstrained crystal's, and the bare levels the strained film's.", "hse06_gap_eV": 1.99, "r2scan_rvv10_gap_without_spin_orbit_coupling_eV": 1.41, "spin_orbit_coupling_included": true, "bare_ionisation_energy_eV": 6.07, "bare_electron_affinity_eV": 4.08}, "fit": "2 cells of Pb₂O₃(100) on 3 of CdZnTe₂(100), with [001] along [011], in 84.8 Å² and 220 atoms; the film is strained by −0.5% and −3.8% in the plane and +2.3% along its normal", "values": {"valence_offset_eV": -1.89, "conduction_offset_eV": -1.43, "work_of_separation_J_per_m2": 0.3, "shortest_distance_across_A": 2.27, "interface_dipole_eV": -1.14, "alignment": "staggered (type II), with the lower conduction edge in Pb₂O₃ and the higher valence edge in CdZnTe₂"}, "standard_errors": {}, "definitions": {"valence_offset_eV": "The film's valence edge less the substrate's.", "conduction_offset_eV": "The film's conduction edge less the substrate's.", "work_of_separation_J_per_m2": "The energy to part the interface into two relaxed slabs, with the film still strained.", "shortest_distance_across_A": "The shortest distance between an atom of the substrate and one of the film.", "interface_dipole_eV": "How far joining raises the film's levels against the substrate's, from where a common vacuum level puts them."}, "search": ["the learned potential PET-MAD, with D3's dispersion, relaxed 32 placings of 2 pairs of endings, and has a work of separation of 0.43 J/m² for this one", "CdZnTe₂ ends, before relaxing and in one cell of its face, in CdTe, ZnTe at 2.2 Å", "Pb₂O₃ ends, before relaxing and in one cell of its face, in Pb₂O₂, O₂ at 1.4 Å, Pb₂O₂ at 2.2 Å", "CdZnTe₂'s indices are on its ordered cell's axes, and its (100) is the (110) face of its parent zincblende"], "other_endings": ["in the same DFT with CdZnTe₂ ending in ZnTe, CdTe at 2.2 Å, which ranks 0.07 J/m² behind: valence offset −1.57 eV, conduction offset −1.11 eV, dipole −0.92 eV and work of separation 0.23 J/m², with a bare ionisation energy of 5.42 eV for CdZnTe₂ and O–Zn nearest across (its joined cell's furthest atom, of Zn, moved 0.85 Å)"], "bonding": "shortest distance across 2.27 Å (O–Cd, the film's atom first); contacts within 1.17 times their covalent radii and 0.7 Å of both atoms' shortest: O–Cd 3.5 per nm² at 2.27–2.39 Å, Pb–Te 2.4 per nm² at 3.21–3.28 Å, Pb–Cd 1.2 per nm² at 3.39 Å", "structure": {"cell_A": [[4.431, 6.381, 0.0], [-8.861, 6.381, 0.0], [0.0, 0.0, 64.0]], "symbols": "Zn Te Cd Te Zn Te Cd Te Zn Te Cd Te Zn Te Cd Te Zn Te Cd Te Zn Te Cd Te Zn Te Cd Te Zn Te Cd Te Zn Te Cd Te Zn Te Cd Te Zn Te Cd Te Zn Te Cd Te Zn Te Cd Te Zn Te Cd Te Zn Te Cd Te Pb Pb O O O O Pb Pb O O O O Pb Pb O O O O Pb Pb Pb Pb O O O O Pb Pb O O O O Pb Pb O O O O Pb Pb Pb Pb O O O O Pb Pb O O O O Pb Pb O O O O Pb Pb Pb Pb O O O O Pb Pb O O O O Pb Pb O O O O Pb Pb Pb Pb O O O O Pb Pb O O O O Pb Pb O O O O Pb Pb Pb Pb O O O O Pb Pb O O O O Pb Pb O O O O Pb Pb Pb Pb O O O O Pb Pb O O O O Pb Pb O O O O Pb Pb Pb Pb O O O O Pb Pb O O O O Pb Pb O O O O Pb Pb", "substrate_atoms": 60, "positions_from_the_learned_potential_A": [[-2.22, 9.16, 8.11], [-4.43, 8.03, 7.32], [-4.43, 6.47, 9.66], [-2.22, 11.1, 9.83], [-2.22, 9.57, 11.99], [-4.43, 8.11, 11.99], [-4.43, 6.38, 14.2], [-2.22, 11.03, 14.2], [-2.22, 9.57, 16.42], [-4.43, 8.11, 16.42], [-4.43, 6.38, 18.63], [-2.22, 11.03, 18.63], [-2.22, 9.57, 20.85], [-4.43, 8.11, 20.85], [-4.43, 6.41, 23.15], [-2.19, 11.01, 23.04], [-2.07, 9.51, 25.25], [-4.4, 8.09, 25.4], [-4.59, 6.34, 27.68], [-2.22, 10.89, 27.46], [-6.65, 9.16, 8.11], [-0.0, 1.64, 7.32], [0.0, 0.09, 9.66], [2.21, 4.72, 9.83], [2.22, 3.19, 11.99], [0.0, 1.73, 11.99], [0.0, 0.0, 14.2], [2.22, 4.65, 14.2], [2.22, 3.19, 16.42], [0.0, 1.73, 16.42], [0.0, 0.0, 18.63], [2.22, 4.65, 18.63], [2.22, 3.19, 20.85], [0.0, 1.73, 20.85], [-4.4, 12.73, 23.04], [2.2, 4.7, 22.97], [-6.59, 9.52, 25.11], [-0.04, 1.88, 25.11], [-4.28, 12.5, 26.75], [2.25, 4.73, 27.15], [-2.22, 2.78, 8.11], [-0.0, 8.03, 7.32], [0.0, 6.47, 9.66], [-2.22, 4.72, 9.83], [-2.22, 3.19, 11.99], [-0.0, 8.11, 11.99], [0.0, 6.38, 14.2], [-2.22, 4.65, 14.2], [-2.22, 3.19, 16.42], [-0.0, 8.11, 16.42], [0.0, 6.38, 18.63], [-2.22, 4.65, 18.63], [-2.22, 3.19, 20.85], [-0.0, 8.11, 20.85], [-0.01, 6.48, 23.21], [-2.21, 4.69, 22.99], [-2.42, 3.22, 25.19], [0.02, 7.95, 25.56], [0.12, 5.36, 28.78], [-2.28, 4.67, 27.37], [-6.39, 5.33, 56.66], [-4.0, 8.44, 56.68], [-4.25, 4.94, 56.55], [-0.61, 7.16, 56.57], [-5.71, 7.5, 55.41], [-2.24, 9.73, 55.41], [-1.03, 8.01, 54.76], [-3.3, 4.85, 54.76], [-3.05, 7.08, 54.59], [-3.45, 2.6, 54.6], [-5.05, 5.27, 53.45], [-4.5, 9.65, 53.45], [-2.54, 10.61, 53.34], [-4.8, 7.46, 53.35], [-2.37, 4.76, 52.75], [-1.42, 8.87, 52.76], [-4.01, 7.41, 51.39], [-2.83, 11.36, 51.38], [-1.87, 6.68, 51.28], [-4.23, 3.57, 51.26], [-3.34, 9.64, 49.67], [-5.42, 6.36, 49.68], [-1.21, 8.9, 49.56], [-2.39, 4.96, 49.56], [-2.93, 11.59, 48.26], [-3.74, 7.41, 48.26], [-2.72, 5.63, 47.58], [-0.49, 8.79, 47.57], [-4.64, 4.6, 47.41], [-0.77, 6.62, 47.4], [-2.25, 9.3, 46.42], [-6.12, 7.28, 46.42], [-4.17, 8.26, 46.24], [-6.4, 5.11, 46.26], [0.47, 8.69, 45.56], [-3.16, 6.48, 45.57], [-5.68, 5.0, 44.27], [-4.5, 8.94, 44.26], [-3.54, 4.26, 44.16], [-1.47, 7.54, 44.14], [-5.02, 7.22, 42.55], [-2.67, 10.33, 42.56], [-2.88, 6.48, 42.44], [0.37, 8.92, 42.44], [-4.6, 9.18, 41.14], [-5.41, 5.0, 41.14], [-4.4, 3.22, 40.46], [-2.16, 6.38, 40.45], [-1.89, 8.57, 40.29], [-2.44, 4.2, 40.28], [-3.93, 6.88, 39.29], [-3.37, 11.25, 39.3], [-5.85, 5.85, 39.12], [-3.65, 9.07, 39.14], [-1.21, 6.27, 38.44], [-4.83, 4.07, 38.45], [-2.93, 8.97, 37.15], [-6.18, 6.53, 37.14], [-0.79, 8.23, 37.04], [-3.15, 5.12, 37.02], [-2.27, 11.19, 35.42], [-4.34, 7.91, 35.43], [-4.56, 4.07, 35.32], [-1.31, 6.51, 35.32], [-6.2, 6.71, 33.95], [-2.69, 8.98, 33.95], [-1.57, 7.26, 33.38], [-3.8, 3.99, 33.31], [-3.4, 6.14, 32.75], [0.38, 8.18, 33.18], [-5.52, 4.46, 32.04], [-5.08, 8.83, 32.16], [-3.08, 9.86, 31.95], [-5.37, 6.65, 31.9], [-2.87, 3.75, 31.26], [-1.87, 8.18, 31.31], [-4.55, 6.72, 29.93], [-3.79, 10.56, 30.16], [-2.43, 6.11, 30.35], [-0.08, 9.22, 29.87], [-1.96, 2.14, 56.66], [0.43, 5.25, 56.68], [0.18, 1.75, 56.55], [-5.04, 10.35, 56.57], [-1.28, 4.31, 55.41], [2.19, 6.54, 55.41], [-5.47, 11.2, 54.76], [1.13, 1.66, 54.76], [1.38, 3.89, 54.59], [-7.88, 5.79, 54.6], [-0.62, 2.08, 53.45], [-0.07, 6.46, 53.45], [1.89, 7.42, 53.34], [-0.37, 4.27, 53.35], [-6.8, 7.95, 52.75], [3.02, 5.68, 52.76], [0.42, 4.22, 51.39], [1.6, 8.17, 51.38], [-6.3, 9.87, 51.28], [0.2, 0.38, 51.26], [1.09, 6.45, 49.67], [-0.99, 3.17, 49.68], [3.23, 5.7, 49.56], [-6.82, 8.15, 49.56], [1.51, 8.4, 48.26], [0.69, 4.22, 48.26], [-7.16, 8.82, 47.58], [-4.92, 11.98, 47.57], [-0.21, 1.41, 47.41], [-5.2, 9.81, 47.4], [2.18, 6.11, 46.42], [-1.69, 4.09, 46.42], [0.26, 5.07, 46.24], [-1.97, 1.92, 46.26], [-3.96, 11.88, 45.56], [1.27, 3.29, 45.57], [-1.25, 1.81, 44.27], [-0.07, 5.75, 44.26], [-7.97, 7.45, 44.16], [2.96, 4.35, 44.14], [-0.59, 4.03, 42.55], [1.76, 7.13, 42.56], [1.55, 3.29, 42.44], [-4.06, 12.11, 42.44], [-0.17, 5.99, 41.14], [-0.98, 1.81, 41.14], [-8.83, 6.41, 40.46], [-6.59, 9.57, 40.45], [2.54, 5.38, 40.29], [-6.87, 7.39, 40.28], [0.5, 3.69, 39.29], [1.06, 8.06, 39.3], [-1.41, 2.66, 39.12], [0.78, 5.88, 39.14], [-5.64, 9.46, 38.44], [-0.4, 0.88, 38.45], [1.5, 5.78, 37.15], [-1.75, 3.34, 37.14], [-5.22, 11.42, 37.04], [1.28, 1.93, 37.02], [2.16, 8.0, 35.42], [0.09, 4.72, 35.43], [-0.13, 0.88, 35.32], [-5.74, 9.7, 35.32], [-1.8, 3.53, 33.92], [1.79, 5.78, 33.95], [-6.03, 10.4, 33.36], [-8.23, 7.17, 33.36], [0.92, 2.97, 33.18], [-4.07, 11.36, 33.26], [-1.11, 1.23, 32.02], [-0.61, 5.65, 32.24], [1.35, 6.62, 31.96], [-0.81, 3.44, 31.92], [-7.37, 7.05, 31.32], [2.58, 4.95, 31.28], [0.23, 3.58, 30.12], [0.78, 7.13, 29.99], [-6.34, 9.38, 29.98], [4.24, 6.22, 30.02]], "relaxed_positions_A": [[-2.22, 9.16, 8.11], [-4.43, 8.03, 7.32], [-4.43, 6.47, 9.66], [-2.22, 11.1, 9.83], [-2.22, 9.57, 11.99], [-4.43, 8.11, 11.99], [-4.43, 6.38, 14.2], [-2.22, 11.03, 14.2], [-2.22, 9.57, 16.42], [-4.43, 8.11, 16.42], [-4.43, 6.38, 18.63], [-2.22, 11.03, 18.63], [-2.22, 9.57, 20.85], [-4.43, 8.11, 20.85], [-4.44, 6.42, 23.12], [-2.2, 11.02, 23.06], [-2.05, 9.53, 25.25], [-4.38, 8.09, 25.4], [-4.55, 6.3, 27.59], [-2.23, 10.9, 27.5], [-6.65, 9.16, 8.11], [-0.0, 1.64, 7.32], [0.0, 0.09, 9.66], [2.21, 4.72, 9.83], [2.22, 3.19, 11.99], [0.0, 1.73, 11.99], [0.0, 0.0, 14.2], [2.22, 4.65, 14.2], [2.22, 3.19, 16.42], [0.0, 1.73, 16.42], [0.0, 0.0, 18.63], [2.22, 4.65, 18.63], [2.22, 3.19, 20.85], [0.0, 1.73, 20.85], [-4.4, 12.76, 23.03], [2.2, 4.72, 22.98], [-6.57, 9.54, 25.09], [-0.05, 1.93, 25.12], [-4.22, 12.5, 26.63], [2.34, 4.69, 27.22], [-2.22, 2.78, 8.11], [-0.0, 8.03, 7.32], [0.0, 6.47, 9.66], [-2.22, 4.72, 9.83], [-2.22, 3.19, 11.99], [0.0, 8.11, 11.99], [0.0, 6.38, 14.2], [-2.22, 4.65, 14.2], [-2.22, 3.19, 16.42], [0.0, 8.11, 16.42], [0.0, 6.38, 18.63], [-2.22, 4.65, 18.63], [-2.22, 3.19, 20.85], [0.0, 8.11, 20.85], [-0.02, 6.5, 23.2], [-2.22, 4.7, 23.02], [-2.48, 3.2, 25.16], [-0.01, 7.93, 25.59], [0.13, 5.38, 28.69], [-2.3, 4.53, 27.45], [-6.41, 5.33, 56.63], [-4.01, 8.44, 56.65], [-4.26, 4.95, 56.51], [-0.62, 7.16, 56.53], [-5.73, 7.51, 55.37], [-2.25, 9.74, 55.37], [-1.05, 8.02, 54.73], [-3.31, 4.85, 54.72], [-3.06, 7.08, 54.55], [-3.46, 2.6, 54.56], [-5.06, 5.28, 53.42], [-4.52, 9.66, 53.41], [-2.55, 10.62, 53.31], [-4.81, 7.47, 53.31], [-2.38, 4.76, 52.72], [-1.43, 8.88, 52.73], [-4.02, 7.42, 51.35], [-2.84, 11.36, 51.35], [-1.88, 6.68, 51.24], [-4.24, 3.58, 51.23], [-3.36, 9.64, 49.63], [-5.43, 6.36, 49.64], [-1.22, 8.9, 49.52], [-2.4, 4.96, 49.52], [-2.94, 11.6, 48.23], [-3.75, 7.42, 48.22], [-2.74, 5.64, 47.54], [-0.5, 8.8, 47.53], [-4.65, 4.61, 47.38], [-0.78, 6.62, 47.37], [-2.26, 9.3, 46.38], [-6.14, 7.29, 46.39], [-4.18, 8.27, 46.21], [-6.41, 5.11, 46.22], [0.46, 8.69, 45.53], [-3.17, 6.49, 45.53], [-5.7, 5.01, 44.23], [-4.51, 8.95, 44.23], [-3.56, 4.27, 44.12], [-1.48, 7.54, 44.11], [-5.03, 7.23, 42.51], [-2.68, 10.33, 42.52], [-2.89, 6.49, 42.4], [0.35, 8.93, 42.4], [-4.61, 9.18, 41.11], [-5.42, 5.01, 41.1], [-4.41, 3.23, 40.42], [-2.18, 6.38, 40.41], [-1.9, 8.57, 40.26], [-2.45, 4.21, 40.25], [-3.94, 6.89, 39.26], [-3.38, 11.26, 39.27], [-5.86, 5.86, 39.09], [-3.66, 9.08, 39.1], [-1.22, 6.28, 38.41], [-4.85, 4.08, 38.41], [-2.94, 8.97, 37.11], [-6.19, 6.53, 37.11], [-0.8, 8.24, 37.0], [-3.16, 5.13, 36.98], [-2.28, 11.2, 35.39], [-4.36, 7.92, 35.4], [-4.57, 4.07, 35.28], [-1.32, 6.52, 35.28], [-6.21, 6.71, 33.95], [-2.69, 9.01, 33.97], [-1.59, 7.29, 33.36], [-3.79, 3.99, 33.28], [-3.43, 6.14, 32.83], [0.39, 8.19, 33.2], [-5.54, 4.47, 32.05], [-5.06, 8.81, 32.21], [-3.08, 9.87, 31.94], [-5.36, 6.65, 31.9], [-2.87, 3.78, 31.25], [-1.89, 8.19, 31.34], [-4.54, 6.7, 29.95], [-3.91, 10.54, 30.19], [-2.42, 6.14, 30.31], [0.02, 9.25, 29.77], [-1.98, 2.14, 56.63], [0.42, 5.25, 56.65], [0.17, 1.76, 56.51], [-5.05, 10.36, 56.53], [-1.29, 4.32, 55.37], [2.18, 6.55, 55.37], [-5.48, 11.21, 54.73], [1.12, 1.66, 54.72], [1.37, 3.89, 54.55], [-7.89, 5.79, 54.56], [-0.63, 2.09, 53.42], [-0.09, 6.47, 53.41], [1.88, 7.43, 53.31], [-0.38, 4.28, 53.31], [-6.81, 7.95, 52.72], [3.0, 5.69, 52.73], [0.41, 4.23, 51.35], [1.59, 8.17, 51.35], [-6.31, 9.87, 51.24], [0.19, 0.38, 51.23], [1.07, 6.45, 49.63], [-1.0, 3.17, 49.64], [3.21, 5.71, 49.52], [-6.83, 8.15, 49.52], [1.49, 8.41, 48.23], [0.68, 4.23, 48.22], [-7.17, 8.83, 47.54], [-4.93, 11.99, 47.53], [-0.22, 1.42, 47.38], [-5.21, 9.81, 47.37], [2.17, 6.11, 46.38], [-1.71, 4.1, 46.39], [0.25, 5.08, 46.21], [-1.98, 1.92, 46.22], [-3.98, 11.88, 45.53], [1.26, 3.3, 45.53], [-1.26, 1.82, 44.23], [-0.08, 5.76, 44.23], [-7.99, 7.46, 44.12], [2.95, 4.35, 44.11], [-0.6, 4.04, 42.51], [1.75, 7.14, 42.52], [1.54, 3.3, 42.4], [-4.08, 12.12, 42.4], [-0.18, 5.99, 41.11], [-0.99, 1.81, 41.1], [-8.84, 6.42, 40.42], [-6.61, 9.57, 40.41], [2.53, 5.38, 40.26], [-6.89, 7.4, 40.25], [0.49, 3.7, 39.26], [1.05, 8.07, 39.27], [-1.43, 2.67, 39.09], [0.77, 5.89, 39.1], [-5.65, 9.47, 38.41], [-0.42, 0.89, 38.41], [1.49, 5.78, 37.11], [-1.76, 3.34, 37.11], [-5.23, 11.43, 37.0], [1.27, 1.94, 36.98], [2.15, 8.01, 35.39], [0.08, 4.73, 35.4], [-0.14, 0.88, 35.28], [-5.75, 9.71, 35.28], [-1.79, 3.53, 33.9], [1.77, 5.8, 33.96], [-6.04, 10.41, 33.33], [-8.24, 7.17, 33.33], [0.91, 2.97, 33.19], [-4.08, 11.37, 33.28], [-1.13, 1.26, 32.02], [-0.61, 5.67, 32.25], [1.34, 6.64, 31.95], [-0.79, 3.46, 31.89], [-7.39, 7.01, 31.33], [2.56, 4.96, 31.31], [0.24, 3.62, 30.11], [0.8, 7.14, 29.97], [-6.28, 9.39, 29.94], [4.22, 6.23, 29.99]], "largest_force_eV_per_A": 0.042}, "notes_on_the_results": {"warnings": ["The joined cell has rearranged, moving an atom of Cd in CdZnTe₂ by 1.6 Å, and another search could end elsewhere."]}, "run_times": ["structure search with the learned potential PET-MAD and D3 (220 atoms): 524 s on 16 vCPUs (AMD EPYC).", "r²SCAN+rVV10 potentials and edges of a bulk crystal in our DFT code, 2 runs (4 to 20 atoms): 5 to 25 s each on 16 vCPUs (AMD EPYC, Intel Xeon).", "HSE06 band edges of a bulk crystal in our DFT code (4 atoms): 8 s on 16 vCPUs (AMD EPYC).", "HSE06 band edges of a bulk crystal in our DFT code (20 atoms): 13 s on 60 vCPUs (AMD EPYC).", "r²SCAN+rVV10 relaxation of a slab in our DFT code, 5 runs (60 to 220 atoms): 32 to 613 s each on 16 vCPUs (AMD EPYC).", "r²SCAN+rVV10 single point of a slab in our DFT code, 2 runs (220 atoms): 217 to 342 s each on 60 vCPUs (AMD EPYC, Intel Xeon).", "r²SCAN+rVV10 single point of a slab in our DFT code, 3 runs (60 to 160 atoms): 42 to 158 s each on 16 vCPUs (AMD EPYC, Intel Xeon)."]}